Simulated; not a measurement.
{"step": "Ir(C2H4)(Cp)* → Ir(Cp)* + C2H4*", "abbreviations": {"Cp": "cyclopentadienyl, C5H5"}, "face": "Ir(100)", "method": "r²SCAN+rVV10 single points in two plane-wave PAW programs, our DFT code and VASP 6.6.1 (at 600 eV, mostly on its GW or hard potentials, with real-space projectors and from a rough start in RPBE), on a saddle and the minima on its two sides, as rev-vdW-DF2 made them from a learned potential's path. They share the slab of 80 atoms, the k-mesh and the smearing. Both values are without spin, so that they can be compared. rev-vdW-DF2 found no moment at the saddle, though r²SCAN may have a lower, magnetic state. The minima needn't be the lowest states of the reactants and products, and a star marks what is adsorbed. This tests the programs, and says nothing of the functional's own error.", "bonded": {"before": "Ir to 4 Ir; C to 1 Ir (×6)", "top": "Ir to 4 Ir; C to 1 Ir (×5); C to 2 Ir", "after": "Ir to 4 Ir; C to 1 Ir (×6)"}, "top_above_the_minimum_before_it_eV": {"our DFT code": 0.189, "VASP": 0.19, "difference": "0.001 eV, 0.5% of their mean size"}, "top_above_the_minimum_after_it_eV": {"our DFT code": 0.681, "VASP": 0.68, "difference": "0.001 eV, 0.1% of their mean size"}, "run_times": ["r²SCAN+rVV10 single point on a slab in our DFT code, with a search for lower electronic states, 3 runs (97 atoms): 338 to 727 s each on 16 vCPUs (Intel Xeon)."]}